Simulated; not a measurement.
{"series": "Pairs of Sr on a site of Hf with a defect on a site of Hf in polar orthorhombic HfO2, at the charge -3", "what_changes": "the partner", "about": "These values are gathered from the members' own records, and the series may have further members that aren't given here. A pair of members is compared in the methods that have both. The methods disagree on it if two put it in opposite orders, each by more than any stated margin, and it's otherwise too close to tell if one is within that margin. Signs are counted likewise. A percentage is null where the mean size is within the margin. Agreement between methods doesn't show that they're right.", "quantities": [{"quantity": "the relaxation volume with the Fermi level tied to the valence band's edge, in Å³", "methods_and_checks": ["Plane-wave PAW DFT, from supercells' stresses, with each method on its own lattice. Against measurements, and as a share of their mean size, HSE06 missed the volumes of 12 dopants in Si, Ge, GaAs and diamond by 20% on average, the pressure shifts of 16 levels in Si, Ge, GaAs and InP by 19%, and the traceless dipoles of 6 defects in Si and diamond by 26%, with every clear sign right. Most of those levels' shifts are largely the band's own. No other host was checked, and so no oxide or nitride."], "members": [{"member": "Sc on a site of Hf", "note": "In the search this pair lay above its separated parts at every Fermi level, so it isn't bound, and would last only while they can't move.", "HSE06": 16.6, "DD-r²SCAN": 16.7, "r²SCAN": 16.8}, {"member": "Ti on a site of Hf", "note": "In the search this pair lay above its separated parts at every Fermi level, so it isn't bound, and would last only while they can't move.", "HSE06": 15.3, "DD-r²SCAN": 15.3, "r²SCAN": 15.4}, {"member": "Y on a site of Hf", "note": "In the search this pair lay above its separated parts at every Fermi level, so it isn't bound, and would last only while they can't move.", "HSE06": 23.4, "DD-r²SCAN": 23.7, "r²SCAN": 23.9}], "agreement": {"margin": 0.7, "all methods": {"on_each_member's_sign": {"agree": 3, "disagree": 0}, "on_each_pair's_order": {"agree": 3, "disagree": 0}}, "DD-r²SCAN against HSE06": {"on_each_member's_sign": {"agree": 3, "disagree": 0}, "on_each_pair's_order": {"agree": 3, "disagree": 0}, "mean_difference": 0.133, "mean_absolute_difference_as_percent_of_the_mean_size": 0.7, "mean_absolute_difference_in_changes_between_members_as_percent_of_their_mean_size": 3.7}, "r²SCAN against HSE06": {"on_each_member's_sign": {"agree": 3, "disagree": 0}, "on_each_pair's_order": {"agree": 3, "disagree": 0}, "mean_difference": 0.267, "mean_absolute_difference_as_percent_of_the_mean_size": 1.4, "mean_absolute_difference_in_changes_between_members_as_percent_of_their_mean_size": 4.9}}}]}